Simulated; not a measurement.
{"formula": "AgGaAt4", "space_group": "I-4", "property": "relaxed structure and formation energy", "method": {"name": "r²SCAN+rVV10", "program": "our DFT code", "known_error": "On compounds with a large volume per atom in our tests, it missed measured formation enthalpies by 0.06 eV per atom and volumes by 1.7% on average."}, "notes": ["A learned potential took the relaxation's first steps, and DFT finished it. No distortion of lower symmetry was looked for, except any that an order of spins or orbitals brings, so the crystal may be unstable against one.", "The values with spin–orbit coupling rest on a further run, with no atom moved. All the others leave it out. In our tests on six compounds, our DFT code and VASP differed by 0.01 eV per atom on average in the coupling's effect on the formation energy.", "The hull is built from a list of measured and predicted phases of these elements, in the same method. Most of those were relaxed by a learned potential and then loosely by DFT, which in a few left the potential's cell as it was.", "Our list of phases has no other structure of this formula, so none was compared.", "Nearly all the compounds of At from which the hull is built are copies of like elements' compounds, so a missing competing phase is likelier than usual.", "Spin–orbit coupling, left out unless a result names it, is strong in At. In our r²SCAN tests it raised four astatides' formation energies by 0.2 eV per At atom, lowered KAtF₄'s by as much, and narrowed the astatides' gaps by up to 0.9 eV.", "Astatine has no stable isotope, so this crystal is radioactive.", "The gap in r²SCAN+rVV10 is typically 20 to 30% too narrow, by our tests.", "With spin–orbit coupling a gap in r²SCAN+rVV10 is usually too narrow, so it needn't be nearer the real one than the gap without."], "values": {"formation_energy_eV_per_atom": -0.296, "energy_above_hull_meV_per_atom": 0, "band_gap_eV": 1.78, "gap_is_direct": true, "least_direct_gap_eV": 1.78, "density_g_per_cm3": 6.84, "volume_Å3_per_atom": 41.18, "magnetic_order": "none", "formation_energy_with_spin_orbit_eV_per_atom": -0.209, "band_gap_with_spin_orbit_eV": 0.95, "least_direct_gap_with_spin_orbit_eV": 0.95, "dimensions_of_bonding": 3, "is_polar": false, "nearest_neighbours_Å": {"Ga–At": 2.67, "Ag–At": 2.9}, "neighbours": {"Ag": "4 At at 2.90 Å [AgAt₄ tetrahedron, angles 105 to 119°]", "Ga": "4 At at 2.67 Å [GaAt₄ tetrahedron]", "At": "1 Ga at 2.67 Å and 1 Ag at 2.90 Å (Ga–At–Ag 104°)"}, "lowest_mixture_of_other_formulas": [{"formula": "GaAt3", "space_group": "P2_1/c", "share_of_atoms": 0.667, "formation_energy_eV_per_atom": -0.352, "structure_is_by_analogy": true}, {"formula": "AgAt", "space_group": "P6_3mc", "share_of_atoms": 0.333, "formation_energy_eV_per_atom": -0.152, "structure_is_by_analogy": true}], "energy_above_that_mixture_meV_per_atom": -11}, "structure": {"cell": {"a": 6.471, "c": 11.802}, "sites": [["Ag", "2a", 0, 0, 0], ["Ga", "2c", 0, 0.5, 0.25], ["At", "8g", 0.2204, 0.2349, 0.3748]], "relaxed_in": "r²SCAN+rVV10", "before_relaxation": {"source": "a guess, made by putting other elements into another crystal's structure, with its cell estimated from like compounds, by learned potentials and a fit to DFT's volumes", "space_group": "I-4", "cell": {"a": 6.586, "c": 11.908}, "sites": [["Ag", "2a", 0, 0, 0], ["Ga", "2c", 0, 0.5, 0.25], ["At", "8g", 0.2276, 0.2386, 0.3731]]}}, "notes_on_the_results": {"notes": ["The formation energy is relative to fcc Ag, α-Ga and solid At₂ (a calculated form, as the solid has never been made).", "The relaxed crystal is itself among the listed phases, one built by analogy with a form of CuGaI₄.", "No moments survive from a start with parallel spins.", "The band gap is direct, at Γ."]}, "run_times": {"relaxation_and_ground_state": ["The learned potential PET-MAD, first guess at the structure, which DFT may not use (6 atoms): 12 s on 4 vCPUs (AMD EPYC).", "Our DFT code, r²SCAN+rVV10 single point, 2 runs (6 atoms): 45 s (3×3×3 k-mesh) and 1.8 min (36 k-points, spin-polarised) on 4 vCPUs (Intel Xeon).", "Our DFT code, r²SCAN+rVV10 relaxation, unconverged (6 atoms, 36 k-points, 31 steps): 18 min on 4 vCPUs (Intel Xeon).", "Our DFT code, r²SCAN+rVV10 relaxation (6 atoms, 36 k-points, 2 steps): 77 s on 4 vCPUs (Intel Xeon).", "Our DFT code, r²SCAN+rVV10 relaxation (6 atoms, 144 k-points, 17 steps): 6.0 min on 16 vCPUs (Intel Xeon).", "Our DFT code, r²SCAN+rVV10 single point with band energies, 2 runs (6 atoms, 36 k-points): 46 s (bands at 3 k-points) and 79 s (bands at 49 k-points) on 4 vCPUs (Intel Xeon).", "Our DFT code, r²SCAN+rVV10+SOC single point with band energies (6 atoms, 3×3×3 k-mesh, bands at 7 k-points): 2.4 min on 4 vCPUs (Intel Xeon).", "Our DFT code, r²SCAN+rVV10+SOC single point with band energies (6 atoms, 3×3×3 k-mesh, with a search for the band edges over many further k-points): 1.8 min on 16 vCPUs (Intel Xeon).", "Together these used 3.9 vCPU-hours."]}}